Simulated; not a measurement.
{"formula": "Zr2Nb2Au", "space_group": "I4/mmm", "property": "orbital make-up of the electronic states", "method": {"name": "r²SCAN, with Löwdin's projections of the states", "program": "our DFT code", "known_error": "In our tests on 61 crystals, our DFT code and VASP agreed within 0.05 eV on a centre and 1 point on a share nine times in ten, but another choice of orbitals often changes a share by 10 to 60% of itself, and typically moves a centre by 0.1 eV, or by 0.3 for an early metal's d and 0.7 for a metal's p."}, "notes": ["Our DFT code projects the states on free atoms' orbitals, made orthogonal by Löwdin's method, and our own script averages over energy, so counts and shares are approximate.", "A shell's centre is the mean energy of the middle 80% of its filled states, over all its element's atoms, and its marks are the means around their 10% and 90% points. Its count includes its share of the bonds, so a formally empty shell has one too.", "Energies are from the Fermi level, and states are counted down to −12 eV, or −17 for Zr 4d and Nb 4d. A shell may have gaps between its marks, so its centre is a mean and needn't be a level. Weight in a distant band can pull a mark far out, and the centre too.", "Densities of states are of both spins, and are converged to about 5%, except beside narrow peaks and in dips. Those at the Fermi level are averaged over about 0.1 eV, so beside a steep edge they take in its tail.", "The rest of the states lies in shells that aren't named, such as most elements' outer s, or in no orbital, as between the atoms. Most metals' empty p shells aren't projected on, so their neighbours' counts and shares take in part of that weight.", "These states are calculated without spin–orbit coupling, which would split Au 5d."], "structure": {"cell": {"a": 3.408, "c": 16.866}, "sites": [["Zr", "4e", 0, 0, 0.3975], ["Nb", "4e", 0, 0, 0.2056], ["Au", "2a", 0, 0, 0]], "relaxed_in": "r²SCAN", "starting_structure": "a guess, made by putting other elements into another crystal's structure, and relaxing or resizing it with learned potentials"}, "values": {"filled_shells": {"Zr 4d": {"electrons_per_atom": 3.0, "centre_eV": -1.84, "lower_mark_eV": -5.1, "upper_mark_eV": -0.3}, "Nb 4d": {"electrons_per_atom": 4.3, "centre_eV": -1.57, "lower_mark_eV": -3.0, "upper_mark_eV": -0.4}, "Au 5d": {"electrons_per_atom": 9.5, "centre_eV": -5.42, "lower_mark_eV": -6.0, "upper_mark_eV": -4.1}}, "states_at_the_fermi_level_per_eV_per_atom": 0.83, "mean_states_per_eV_per_atom_in_ranges_from_the_fermi_level": {"−1.5 to 0 eV": 1.16, "−0.3 to 0 eV": 0.94, "0 to 0.3 eV": 0.8, "0 to 1.5 eV": 0.82}, "shares_at_the_fermi_level_percent": {"Zr 4d": 42, "Nb 4d": 39, "Au 5d": 3, "the rest": 16}, "states_at_the_fermi_level_per_eV_per_atom_of_its_element": {"Zr 4d": 0.88, "Nb 4d": 0.81, "Au 5d": 0.12}}, "ground_state": {"method": "r²SCAN", "program": "our DFT code", "energy_above_hull_meV_per_atom": 2, "magnetic_order": "none"}, "notes_on_the_results": {"notes": ["Within 1.5 eV of the Fermi level the density of states, per eV and atom and averaged over about 0.1 eV, is highest (1.59) at −1.20 eV. It stays above half of that from −1.93 to +0.88 eV, which reaches beyond those 1.5 eV. Within 1.5 eV of the Fermi level it is lowest (0.45) at +1.20 eV."]}, "run_times": {"this_property": ["Our DFT code, r²SCAN single point with density of states (5 atoms, 11×11×11 k-mesh, 20×20×20 k-mesh for the density of states): 21 s on 16 vCPUs (AMD EPYC)."]}}